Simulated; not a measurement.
{"formula": "V2S", "space_group": "P4/nmm", "property": "magnetic ground state among collinear orders", "method": {"name": "r²SCAN+rVV10", "program": "dft", "known_error": "On metals of V to Ni other than oxides and halides in our tests, it told rightly whether a magnet has a net moment or is an antiferromagnet in 82 of 96, made strong magnets' net moments 14% too large on average, and gave moments to 13 of 22 that have no magnetic order. Its competing phases and elements may have used one too. Put on one zero, their energies agreed within 0.13 meV per atom in nine of ten, but about one magnetic run in fifty ended in another state."}, "notes": ["The moments are spins alone, and a site's is that within a sphere whose radius is about 0.4 of its atom's shortest bond.", "A label such as V1 counts that element's sites, in the structure's order."], "caution": "Some of these results are doubtful; see the notes after them.", "values": {"magnetic_order": "antiferromagnetic", "kind_of_order_is_decided_in_this_method": false, "net_moment_μB_per_formula_unit": 0.0, "site_moments_μB": {"V1": [0.33, -0.33], "V2": [0.62, -0.62]}, "list_of_orders": [{"order": "the ground state's order (spins opposed in none of the V1–V1 pairs at 2.57 Å, all of the V1–V2 pairs at 2.66 Å and all of the V2–V2 pairs at 5.13 Å)", "energy_meV_per_magnetic_atom": -3.0}, {"order": "spins opposed in all of the V1–V1 pairs at 2.57 Å, all of the V1–V2 pairs at 2.66 Å and all of the V2–V2 pairs at 5.13 Å (0.4 μB on V)", "energy_meV_per_magnetic_atom": -0.8}, {"order": "spins opposed in all of the V1–V1 pairs at 2.57 Å, all of the V1–V2 pairs at 2.66 Å and none of the V2–V2 pairs at 5.13 Å (0.3 μB on V)", "energy_meV_per_magnetic_atom": -0.5}, {"order": "spins opposed in none of the V1–V1 pairs at 2.57 Å, all of the V1–V2 pairs at 2.66 Å and none of the V2–V2 pairs at 5.13 Å", "energy_meV_per_magnetic_atom": 0}]}, "structure": {"origin_choice": 2, "cell": {"a": 3.075, "c": 9.043}, "sites": [["V", "2c", 0.25, 0.25, 0.0757], ["V", "2c", 0.25, 0.25, 0.7545], ["S", "2c", 0.25, 0.25, 0.3511]], "relaxed_in": "r²SCAN+rVV10", "starting_structure": "a guess, made by putting other elements into a structure that a learned potential had relaxed, and scaling its cell"}, "ground_state": {"method": "r²SCAN+rVV10", "program": "dft", "energy_above_hull_meV_per_atom": 151}, "notes_on_the_results": {"notes": ["By their coarse meshes of k-points, the list's energies can be several meV off.", "The magnetic order is undecided, since the lowest states are too close to rank with confidence. The values are for one of them. Spins are parallel out to 2.57 Å, and opposed in all of the V1–V2 pairs at 2.66 Å and in all at 2.90 Å. DFT often gives a metal weak moments that the real one lacks, so this one's may not be real.", "This is the lowest state found from 24 collinear starts. The list's distances and energies, per V, are from rougher runs with fewer k-points, on the structure relaxed from parallel spins. With the two compared states relaxed and with the full k-points, this state lies 2.6 meV per V below the state without moments. Some spins of a parallel start turned over by themselves, so there is no relaxed parallel state to compare with. The list leaves out the state without moments, which lies at −0.1."]}}